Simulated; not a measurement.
{"formula": "Ba3TiIr2O9", "space_group": "P6_3/mmc", "property": "band gap", "method": {"name": "HSE06, without phonons or spin–orbit coupling", "program": "dft", "known_error": "In our tests HSE06 and r²SCAN disagreed on which magnets are half-metals, as on Co₂MnSi and Co₂FeSi, and we have no test of one spin's gap against measurement."}, "notes": ["HSE06 exaggerates a metal's splitting of the spins, and can make a half-metal of one that really has no such gap, or no moments.", "The calculation keeps the crystal's symmetry, so it could miss a gap that needs orbitals or charges to order, or atoms to pair.", "Spin–orbit coupling, which is left out, can open a gap in a partly filled 4d or 5d shell.", "An atomic sphere holds only a third to three quarters of a 4d or 5d ion's spin.", "The remaining notes are on the crystal's structure and ground state.", "Without a U, r²SCAN can turn an insulating oxide or halide with moments into a metal.", "The magnetic orders were compared without spin–orbit coupling, which is strong on Ir, and can change which is lowest.", "r²SCAN can give a metal moments that are too large, or that the real one lacks, and can choose the wrong order."], "caution": "The crystal's structure or ground state is in some doubt; see the notes after the results.", "values": {"band_gap_eV": 0.0, "gap_of_one_spin_eV": 3.48, "sizes_of_the_largest_moments_within_atomic_spheres_μB": {"Ir": 0.51}}, "structure": {"cell": {"a": 5.711, "c": 14.235}, "sites": [["Ba", "2b", 0, 0, 0.25], ["Ba", "4f", "1/3", "2/3", 0.0892], ["Ti", "2a", 0, 0, 0], ["Ir", "4f", "1/3", "2/3", 0.6569], ["O", "6h", 0.5125, 0.025, 0.25], ["O", "12k", 0.1642, 0.3284, 0.5785]], "relaxed_in": "r²SCAN", "starting_structure": "a guess, made by putting other elements into another crystal's structure, and relaxing or resizing it with learned potentials"}, "ground_state": {"method": "r²SCAN", "program": "dft", "energy_above_hull_meV_per_atom": 0, "band_gap_eV": 0.0, "band_gap_with_spin_orbit_eV": 0.0, "magnetic_order": "ferromagnetic"}, "notes_on_the_results": {"notes": ["It is a half-metal in HSE06: the majority spin has a gap of 3.48 eV, with the Fermi level about 0.6 eV above the gap's lower edge.", "In r²SCAN it is a half-metal too.", "The remaining notes are on the crystal's structure and ground state.", "The Ir ions lie on a symmetry axis and, by a rough count from the net moment, may have their d level partly filled, and no run started from a Jahn–Teller distortion that alternates from ion to ion. So r²SCAN could have missed a gap that needs such a distortion, or an order of the orbitals or charges.", "The ground state's Fermi level lies about 0.5 eV below a gap of about 1.6 eV, with 4 holes between them for every 30 atoms.", "Spin–orbit coupling takes the ground state's largest spin moment from 0.48 to 0.29 μB."]}, "run_times": {"this_property": ["HSE06 single point with band energies, 2 runs (30 atoms, 50 k-points, bands at 9 k-points, spin-polarised): 9.3 to 9.4 min each on 32 vCPUs (AMD EPYC).", "PBEsol+U single point, 6 runs (30 atoms, 9 k-points, spin-polarised): 12 to 31 s each on 4 vCPUs (AMD EPYC), summing to 2.4 min.", "PBEsol+U search for the lowest filling of the orbitals (30 atoms, 9 k-points, spin-polarised, light settings): 2.3 min on 4 vCPUs (AMD EPYC).", "Together these used 10 vCPU-hours."]}}